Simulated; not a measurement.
{"formula": "BaGa4O7", "space_group": "P6_3/m", "property": "infrared spectrum", "method": {"name": "r²SCAN, from the harmonic vibrations at Γ and the Born charges", "program": "dft", "known_error": "In our tests of r²SCAN on 200 measured infrared and Raman lines of 41 crystals, half of the frequencies were within 1.6% and nine in ten within 7%, soft ones worst, but no intensity was compared with a measurement."}, "notes": ["By symmetry, the optical modes are 5Ag + 5E1g + 7E2g, seen in Raman spectra alone; 6Au + 6E1u, seen in infrared spectra alone; and 7Bg + 5Bu + 5E2u, seen in neither.", "The lines are at their harmonic, transverse frequencies. Stability away from Γ wasn't calculated. Intensities are areas, averaged over directions and for a mole of the formula as it's written. A relative one has the largest as 100, and is null where symmetry forbids the line. Brackets give the direction of the field that is absorbed. Only the main shares of the kinetic energy are given. A line with no motion named may still stretch bonds.", "The remaining notes are on the crystal's structure and ground state.", "The gap in r²SCAN is typically 20 to 30% too narrow, by our tests."], "caution": "The crystal's structure or ground state is in some doubt; see the notes after the results.", "values": {"infrared_active_lines": 12, "strongest_line_cm-1": 450, "its_intensity_km_per_mol": 2132, "total_intensity_km_per_mol": 7596, "highest_polar_longitudinal_frequency_cm-1": 818, "lines": [{"frequency_cm-1": 66, "symmetry": "E2u", "relative_intensity": null, "raman_active": false, "kinetic_energy": "Ga 74%, O 26%"}, {"frequency_cm-1": 76, "symmetry": "E2g", "relative_intensity": null, "raman_active": true, "kinetic_energy": "Ba 92%"}, {"frequency_cm-1": 99, "symmetry": "E1u (⊥ c)", "relative_intensity": 3, "raman_active": false, "kinetic_energy": "Ba 73%, Ga 20%"}, {"frequency_cm-1": 135, "symmetry": "Au (∥ c)", "relative_intensity": 6, "raman_active": false, "kinetic_energy": "Ba 70%, Ga 21%"}, {"frequency_cm-1": 136, "symmetry": "Bg", "relative_intensity": null, "raman_active": false, "kinetic_energy": "Ba 92%"}, {"frequency_cm-1": 148, "symmetry": "Bu", "relative_intensity": null, "raman_active": false, "kinetic_energy": "Ga 71%, O 29%"}, {"frequency_cm-1": 165, "symmetry": "E2g", "relative_intensity": null, "raman_active": true, "kinetic_energy": "Ga 54%, O 39%"}, {"frequency_cm-1": 173, "symmetry": "Ag", "relative_intensity": null, "raman_active": true, "kinetic_energy": "Ga 97%"}, {"frequency_cm-1": 174, "symmetry": "Bg", "relative_intensity": null, "raman_active": false, "kinetic_energy": "Ga 90%"}, {"frequency_cm-1": 175, "symmetry": "E1u (⊥ c)", "relative_intensity": 10, "raman_active": false, "kinetic_energy": "O 91%"}, {"frequency_cm-1": 176, "symmetry": "E1g", "relative_intensity": null, "raman_active": true, "kinetic_energy": "Ga 71%, O 29%"}, {"frequency_cm-1": 190, "symmetry": "Au (∥ c)", "relative_intensity": 13, "raman_active": false, "kinetic_energy": "Ga 71%, O 26%"}, {"frequency_cm-1": 193, "symmetry": "Bg", "relative_intensity": null, "raman_active": false, "kinetic_energy": "Ga 89%"}, {"frequency_cm-1": 202, "symmetry": "E2g", "relative_intensity": null, "raman_active": true, "kinetic_energy": "O 88%"}, {"frequency_cm-1": 260, "symmetry": "E1g", "relative_intensity": null, "raman_active": true, "kinetic_energy": "Ga 73%, O 27%"}, {"frequency_cm-1": 262, "symmetry": "E2g", "relative_intensity": null, "raman_active": true, "kinetic_energy": "Ga 76%, O 24%"}, {"frequency_cm-1": 262, "symmetry": "E2u", "relative_intensity": null, "raman_active": false, "kinetic_energy": "Ga 89%"}, {"frequency_cm-1": 266, "symmetry": "E1u (⊥ c)", "relative_intensity": 13, "raman_active": false, "kinetic_energy": "Ga 81%, O 18%"}, {"frequency_cm-1": 286, "symmetry": "Bu", "relative_intensity": null, "raman_active": false, "kinetic_energy": "Ga 98%"}, {"frequency_cm-1": 300, "symmetry": "Ag", "relative_intensity": null, "raman_active": true, "kinetic_energy": "Ga 95%"}, {"frequency_cm-1": 332, "symmetry": "E2u", "relative_intensity": null, "raman_active": false, "kinetic_energy": "O 82%, Ga 18%"}, {"frequency_cm-1": 343, "symmetry": "E1g", "relative_intensity": null, "raman_active": true, "kinetic_energy": "O 67%, Ga 33%"}, {"frequency_cm-1": 343, "symmetry": "E1u (⊥ c)", "relative_intensity": 53, "raman_active": false, "kinetic_energy": "O 83%, Ga 17%"}, {"frequency_cm-1": 349, "symmetry": "E2g", "relative_intensity": null, "raman_active": true, "kinetic_energy": "O 70%, Ga 30%"}, {"frequency_cm-1": 389, "symmetry": "Au (∥ c)", "relative_intensity": 52, "raman_active": false, "kinetic_energy": "O 55%, Ga 44%"}, {"frequency_cm-1": 421, "symmetry": "E2g", "relative_intensity": null, "raman_active": true, "kinetic_energy": "O 83%, Ga 17%", "motion": "stretches Ga–O"}, {"frequency_cm-1": 422, "symmetry": "E1g", "relative_intensity": null, "raman_active": true, "kinetic_energy": "O 83%, Ga 17%", "motion": "stretches Ga–O"}, {"frequency_cm-1": 450, "symmetry": "E1u (⊥ c)", "relative_intensity": 100, "raman_active": false, "kinetic_energy": "O 90%", "motion": "stretches Ga–O"}, {"frequency_cm-1": 451, "symmetry": "E2u", "relative_intensity": null, "raman_active": false, "kinetic_energy": "O 89%", "motion": "stretches Ga–O"}, {"frequency_cm-1": 452, "symmetry": "Bg", "relative_intensity": null, "raman_active": false, "kinetic_energy": "O 98%"}, {"frequency_cm-1": 454, "symmetry": "Ag", "relative_intensity": null, "raman_active": true, "kinetic_energy": "O 97%"}, {"frequency_cm-1": 477, "symmetry": "Bu", "relative_intensity": null, "raman_active": false, "kinetic_energy": "O 80%, Ga 20%"}, {"frequency_cm-1": 490, "symmetry": "Bg", "relative_intensity": null, "raman_active": false, "kinetic_energy": "O 98%", "motion": "stretches Ga–O"}, {"frequency_cm-1": 498, "symmetry": "Ag", "relative_intensity": null, "raman_active": true, "kinetic_energy": "O 98%", "motion": "stretches Ga–O"}, {"frequency_cm-1": 546, "symmetry": "Au (∥ c)", "relative_intensity": 0, "raman_active": false, "kinetic_energy": "O 100%", "motion": "stretches Ga–O"}, {"frequency_cm-1": 553, "symmetry": "Bu", "relative_intensity": null, "raman_active": false, "kinetic_energy": "O 99%", "motion": "stretches Ga–O"}, {"frequency_cm-1": 598, "symmetry": "Au (∥ c)", "relative_intensity": 41, "raman_active": false, "kinetic_energy": "O 94%", "motion": "stretches Ga–O"}, {"frequency_cm-1": 611, "symmetry": "E1u (⊥ c)", "relative_intensity": 56, "raman_active": false, "kinetic_energy": "O 91%", "motion": "stretches Ga–O"}, {"frequency_cm-1": 611, "symmetry": "E2u", "relative_intensity": null, "raman_active": false, "kinetic_energy": "O 91%", "motion": "stretches Ga–O"}, {"frequency_cm-1": 683, "symmetry": "E2g", "relative_intensity": null, "raman_active": true, "kinetic_energy": "O 93%", "motion": "stretches Ga–O"}, {"frequency_cm-1": 683, "symmetry": "E1g", "relative_intensity": null, "raman_active": true, "kinetic_energy": "O 93%", "motion": "stretches Ga–O"}, {"frequency_cm-1": 692, "symmetry": "Bu", "relative_intensity": null, "raman_active": false, "kinetic_energy": "O 89%", "motion": "stretches Ga–O"}, {"frequency_cm-1": 711, "symmetry": "Bg", "relative_intensity": null, "raman_active": false, "kinetic_energy": "O 97%", "motion": "stretches Ga–O"}, {"frequency_cm-1": 715, "symmetry": "Ag", "relative_intensity": null, "raman_active": true, "kinetic_energy": "O 98%", "motion": "stretches Ga–O"}, {"frequency_cm-1": 794, "symmetry": "Au (∥ c)", "relative_intensity": 9, "raman_active": false, "kinetic_energy": "O 95%", "motion": "stretches Ga–O"}, {"frequency_cm-1": 819, "symmetry": "Bg", "relative_intensity": null, "raman_active": false, "kinetic_energy": "O 93%", "motion": "stretches Ga–O"}]}, "structure": {"cell": {"a": 5.08, "c": 13.707}, "sites": [["Ba", "2c", "1/3", "2/3", 0.25], ["Ga", "4e", 0, 0, 0.115], ["Ga", "4f", "1/3", "2/3", 0.5067], ["O", "2a", 0, 0, 0.25], ["O", "12i", 0.0076, 0.3557, 0.081]], "relaxed_in": "r²SCAN", "starting_structure": "a guess, made by putting other elements into another crystal's structure, and relaxing or resizing it with learned potentials"}, "ground_state": {"method": "r²SCAN", "program": "dft", "energy_above_hull_meV_per_atom": 0, "magnetic_order": "none"}, "notes_on_the_results": {"notes": ["The Born charges, as means over directions and each element's atoms, are 2.69 for Ba, 3.00 for Ga and −2.10 for O.", "The remaining notes are on the crystal's structure and ground state.", "Learned potentials relaxed some other structures of this formula and put them higher, and DFT didn't calculate them, so one may still be lower."]}, "run_times": {"this_property": ["r²SCAN DFPT Γ-point phonons, permittivity and Born charges with their ground state (24 atoms, 50 k-points, 50-point k-mesh for the density and further k-points of its own for the field's response): 57 s on 16 vCPUs (AMD EPYC)."]}}